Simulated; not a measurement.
{"formula": "Ag5MgSbO6", "space_group": "P-31c", "property": "Bader charges", "method": {"name": "r²SCAN, with Bader's analysis of the density", "program": "our DFT code", "known_error": "In our tests on over 100 crystals, our DFT code's and VASP's mean charges of an element differed by 0.01 e in the median, and by about 0.3 e at most, in perchlorates, where our DFT code's match a calculation with all the electrons."}, "notes": ["Sites are numbered by element in the order of the structure's list, and are given only where an element's atoms differ by 0.05 e or more.", "A Bader charge is not an oxidation state: in a salt it's usually smaller, and in an alloy it also counts how the atoms share the space.", "Our own script averages the atoms' charges, and gives any maximum of the density on a bond between two like atoms of a non-metal or metalloid to those atoms.", "The values leave out spin–orbit coupling.", "The remaining notes are on the crystal's structure and ground state.", "r²SCAN puts Cu's and Ag's filled d levels too high, so such a compound's gap is typically 0.8 to 1.5 eV too narrow, and can close."], "caution": "The crystal's structure or ground state is in some doubt; see the notes after the results.", "structure": {"cell": {"a": 5.649, "c": 12.541}, "sites": [["Ag", "4e", 0, 0, 0.1146], ["Ag", "6g", 0.5, 0, 0], ["Mg", "2c", "1/3", "2/3", 0.25], ["Sb", "2d", "2/3", "1/3", 0.25], ["O", "12i", 0.0147, 0.3981, 0.6615]], "relaxed_in": "r²SCAN", "starting_structure": "a guess, made by putting other elements into another crystal's structure, and relaxing or resizing it with learned potentials"}, "values": {"mean_charges_e": {"Ag": 0.53, "Mg": 1.77, "Sb": 2.99, "O": -1.23}, "charges_of_unlike_sites_e": {"Ag1": 0.56, "Ag2": 0.51}, "mean_basin_volumes_Å3": {"Ag": 16.9, "Mg": 4.9, "Sb": 9.3, "O": 12.5}}, "ground_state": {"method": "r²SCAN", "program": "our DFT code", "energy_above_hull_meV_per_atom": 0, "magnetic_order": "none"}, "notes_on_the_results": {"notes": ["The remaining notes are on the crystal's structure and ground state.", "The ground state's band edges weren't searched for again with spin–orbit coupling, so its gap with that may be too wide."]}, "run_times": {"this_property": ["Our DFT code, r²SCAN single point with Bader charges (26 atoms, 147 k-points): 10 s on 16 vCPUs (AMD EPYC)."]}}